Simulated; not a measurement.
{"material": "P6₃/mmc La(0001) on F-43m GaAs(110)", "family": "metals on semiconductors and insulators", "design": {"substrate": "GaAs", "film": "La", "fit": 1}, "method": "One abrupt interface between two stoichiometric slabs in vacuum, at 0 K, with the film strained to the substrate. Indices are on the axes of each space group's standard setting. Each crystal was relaxed beforehand in r²SCAN+rVV10 in VASP. The learned potential PET-MAD ranked its faces and endings, and with D3 chose the arrangement, and but for magnetic metals and some other magnets set the film's thinning and inner displacements and each slab's far face, which DFT holds as they are. r²SCAN+rVV10 in our DFT code (PAW, 480 eV, dipole correction) relaxed up to 6 Å on each side of the interface, and the same atoms of each slab alone, for up to three pairs of endings. The values are those of the pair with the highest work of separation less the cost of its two cuts, which is the potential's less what the bare slabs gain in DFT. Band edges are those of the unstrained bulk crystals in HSE06, plus any spin–orbit shift from r²SCAN in VASP, lined up by the atoms' potentials in each slab's middle, and followed to the interface along any field there.", "check_against_measurements": {"summary": "The barriers were compared with published measurements on 249 pairs, whatever face was measured and with a pair's two barriers related by its measured gap, and were 0.45 eV off for electrons and 0.53 for holes (root mean square), with the largest misses on wide gaps. Their differences between two substrates under one metal beat predicting none, though for electrons only narrowly without the gaps of over 5 eV, but those between two metals on one substrate didn't: they were 0.44 eV off against 0.38, though 70% of those measured at 0.2 eV or more had the right sign. The works were compared with those of 62 pairs, mostly from liquid drops on ceramics or glass and then raised by 28% (the median by which the solid metals' calculated surface energies exceed their liquids' measured surface tensions), and were 0.76 J/m² too high on average, most of all on nitrides, SiC and diamond, and their differences were worse than predicting none (1.04 against 0.54 J/m²). The dipole is unchecked. Where two metals' barriers were calculated to differ by 0.65 eV or more, the measured difference was typically a third of that, so a ranking of metals is the calculation's, and may not hold in real contacts. The 25 electron barriers that were calculated at 0.6 eV or less, with 1.5 eV or more for holes, were 0.5 eV too low on average. About a fifth of the library was added after this comparison: most of its magnets, ordered alloys and semimetals, every crystal of over 24 atoms, and those with Pr, Nd or a noble gas. Eleven electron barriers with those metals, seven of them Cr's, were then 0.77 eV off, or 0.43 without Cr on BN, which was 2.2 eV too low. Three more were stopped unfinished.", "properties": {"electron barrier": {"bar": "missed, with an error in a change of substrate of 0.63 eV, against a bar of 0.40 and 1.31 for predicting no change", "least_change_taken_as_resolved": "0.65 eV"}, "hole barrier": {"bar": "missed, with an error in a change of substrate of 0.80 eV, against a bar of 0.40 and 1.71 for predicting no change", "least_change_taken_as_resolved": "0.8 eV"}}, "failed": {"a barrier's change between two metals on one substrate": "an error of 0.44 eV, against a bar of 0.40 and 0.38 for predicting no change", "work of separation": "an error in a change of 1.04 J/m², against a bar of 0.45 and 0.54 for predicting no change"}}, "known_limit": "Against measurements of liquid metals on crystals with a gap, this method's works of separation did worse than predicting no change. They are those of ideal, clean faces, and can be many times the measured ones, above all on diamond, SiC and nitrides. Our DFT code often warns that a k-mesh, which is shifted off Γ, lacks the crystal's symmetry. For 107 bulk crystals with that warning, the HSE06 gaps were within 0.1 eV of VASP's. Its effect on the slabs is untested.", "warnings": ["Nothing tests how far the two crystals would react in time, or whether this interface could be grown. Other faces, endings or oxygen contents can give very different values."], "caution": "Some of these results are doubtful; see the notes after them.", "substrate": {"formula": "GaAs", "space_group": "F-43m", "lattice_lengths_A": [5.65, 5.65, 5.65], "face": "(110)", "cells_in_the_ending": 1, "outer_planes_before_relaxing": "GaAs, GaAs at 2.0 Å", "on_the_relaxed_bare_face": "each element's outermost atom lies at a depth of 0.0 Å for As and 0.7 Å for Ga", "hse06_gap_eV": 1.31, "r2scan_rvv10_gap_without_spin_orbit_coupling_eV": 1.02, "spin_orbit_coupling_included": true, "bare_ionisation_energy_eV": 5.17, "bare_electron_affinity_eV": 3.86}, "film": {"formula": "La", "space_group": "P6_3/mmc", "lattice_lengths_A": [3.75, 3.75, 11.956], "face": "(0001)", "cells_in_the_ending": 1, "outer_planes_before_relaxing": "La, La at 3.0 Å", "note": "The lattice lengths are the unstrained crystal's, and the bare levels the strained film's.", "bare_work_function_eV": 3.42}, "fit": "13 cells of La(0001) on 7 of GaAs(110), with [5-4-10] along [1-11], in 158.0 Å² and 220 atoms; the film is strained by +1.4% and −1.6% in the plane and +0.3% along its normal", "values": {"electron_barrier_eV": 0.54, "hole_barrier_eV": 0.77, "work_of_separation_J_per_m2": 2.15, "shortest_distance_across_A": 2.94, "interface_dipole_eV": -0.98}, "standard_errors": {}, "definitions": {"electron_barrier_eV": "The substrate's conduction edge less the Fermi level.", "hole_barrier_eV": "The Fermi level less the substrate's valence edge.", "work_of_separation_J_per_m2": "The energy to part the interface into two relaxed slabs, with the film still strained.", "shortest_distance_across_A": "The shortest distance between an atom of the substrate and one of the film.", "interface_dipole_eV": "How far joining raises the film's levels against the substrate's, from where a common vacuum level puts them."}, "search": ["the learned potential PET-MAD, with D3's dispersion, relaxed 32 placings, and has a work of separation of 2.11 J/m² for this one", "GaAs ends, before relaxing and in one cell of its face, in GaAs, GaAs at 2.0 Å", "La ends, before relaxing and in one cell of its face, in La, La at 3.0 Å"], "other_endings": [], "bonding": "shortest distance across 2.94 Å (La–As, the film's atom first); contacts within 1.17 times their covalent radii and 0.7 Å of both atoms' shortest: La–As 13.9 per nm² at 2.94–3.50 Å, La–Ga 16.5 per nm² at 3.06–3.66 Å", "structure": {"cell_A": [[-7.99, 5.65, 0.0], [-11.985, -11.299, 0.0], [0.0, 0.0, 48.0]], "symbols": "Ga As Ga As Ga As Ga As Ga As Ga As Ga As Ga As Ga As Ga As Ga As Ga As Ga As Ga As Ga As Ga As Ga As Ga As Ga As Ga As Ga As Ga As Ga As Ga As Ga As Ga As Ga As Ga As Ga As Ga As Ga As Ga As Ga As Ga As Ga As Ga As Ga As Ga As Ga As Ga As Ga As Ga As Ga As Ga As Ga As Ga As Ga As Ga As Ga As Ga As Ga As Ga As Ga As Ga As Ga As Ga As Ga As Ga As Ga As Ga As Ga As Ga As Ga As Ga As Ga As Ga As Ga As Ga As Ga As Ga As Ga As Ga As Ga As Ga As Ga As Ga As Ga As Ga As Ga As Ga As Ga As Ga As Ga As Ga As La La La La La La La La La La La La La La La La La La La La La La La La La La La La La La La La La La La La La La La La La La La La La La La La La La La La", "substrate_atoms": 168, "positions_from_the_learned_potential_A": [[-13.99, -3.23, 8.09], [-15.99, -4.42, 7.43], [-15.98, -5.63, 9.58], [-13.98, -1.4, 9.68], [-13.98, -2.84, 11.68], [-15.98, -4.26, 11.64], [-15.98, -5.65, 13.66], [-13.98, -1.41, 13.66], [-13.98, -2.82, 15.66], [-15.98, -4.24, 15.66], [-15.98, -5.65, 17.65], [-13.98, -1.41, 17.65], [-13.98, -2.82, 19.65], [-15.98, -4.24, 19.65], [-15.98, -5.65, 21.65], [-13.98, -1.41, 21.65], [-13.98, -2.82, 23.65], [-15.98, -4.24, 23.65], [-15.98, -5.64, 25.66], [-14.02, -1.39, 25.61], [-14.01, -2.73, 27.62], [-15.98, -4.19, 27.68], [-16.02, -5.4, 29.84], [-14.04, -1.25, 29.62], [-9.99, -3.23, 8.09], [-11.99, -4.42, 7.43], [-11.99, -5.63, 9.58], [-9.99, -1.4, 9.68], [-9.99, -2.84, 11.68], [-11.99, -4.26, 11.64], [-11.98, -5.65, 13.66], [-9.99, -1.41, 13.66], [-9.99, -2.82, 15.66], [-11.98, -4.24, 15.66], [-11.98, -5.65, 17.65], [-9.99, -1.41, 17.65], [-9.99, -2.82, 19.65], [-11.98, -4.24, 19.65], [-11.98, -5.65, 21.65], [-9.99, -1.41, 21.65], [-9.99, -2.82, 23.65], [-11.98, -4.24, 23.65], [-12.02, -5.63, 25.66], [-9.99, -1.38, 25.59], [-10.01, -2.76, 27.55], [-12.01, -4.14, 27.63], [-11.97, -5.25, 29.82], [-10.07, -1.43, 29.62], [-9.99, 2.42, 8.09], [-11.99, 1.23, 7.43], [-11.99, 0.01, 9.58], [-2.0, -1.4, 9.68], [-9.99, 2.81, 11.68], [-11.99, 1.39, 11.64], [-11.98, -0.0, 13.66], [-2.0, -1.41, 13.66], [-9.99, 2.82, 15.66], [-11.98, 1.41, 15.66], [-11.98, -0.0, 17.65], [-2.0, -1.41, 17.65], [-9.99, 2.82, 19.65], [-11.98, 1.41, 19.65], [-11.98, -0.0, 21.65], [-2.0, -1.41, 21.65], [-9.99, 2.82, 23.65], [-11.98, 1.41, 23.65], [-12.01, -0.03, 25.57], [-1.95, -1.41, 25.67], [-9.94, 2.7, 27.56], [-11.99, 1.4, 27.5], [-11.98, 0.2, 29.59], [-9.95, 3.68, 29.79], [-6.0, -3.23, 8.09], [-8.0, -4.42, 7.43], [-7.99, -5.63, 9.58], [-6.0, -1.4, 9.68], [-5.99, -2.84, 11.68], [-7.99, -4.26, 11.64], [-7.99, -5.65, 13.66], [-5.99, -1.41, 13.66], [-5.99, -2.82, 15.66], [-7.99, -4.24, 15.66], [-7.99, -5.65, 17.65], [-5.99, -1.41, 17.65], [-5.99, -2.82, 19.65], [-7.99, -4.24, 19.65], [-7.99, -5.65, 21.65], [-5.99, -1.41, 21.65], [-5.99, -2.82, 23.65], [-7.99, -4.24, 23.65], [-8.04, -5.67, 25.6], [-5.96, -1.39, 25.63], [-6.02, -2.87, 27.54], [-8.04, -4.21, 27.54], [-8.05, -5.23, 29.74], [-6.08, -1.93, 29.78], [-6.0, 2.42, 8.09], [-8.0, 1.23, 7.43], [-7.99, 0.01, 9.58], [-17.98, -7.05, 9.68], [-5.99, 2.81, 11.68], [-7.99, 1.39, 11.64], [-7.99, -0.0, 13.66], [-5.99, 4.24, 13.66], [-5.99, 2.82, 15.66], [-7.99, 1.41, 15.66], [-7.99, -0.0, 17.65], [-5.99, 4.24, 17.65], [-5.99, 2.82, 19.65], [-7.99, 1.41, 19.65], [-7.99, -0.0, 21.65], [-5.99, 4.24, 21.65], [-5.99, 2.82, 23.65], [-7.99, 1.41, 23.65], [-7.96, -0.02, 25.61], [-5.96, 4.21, 25.68], [-5.95, 2.71, 27.62], [-7.93, 1.28, 27.68], [-7.91, -0.04, 29.8], [-17.93, -7.07, 29.56], [-13.99, -8.88, 8.09], [-4.0, 1.23, 7.43], [-4.0, 0.01, 9.58], [-13.98, -7.05, 9.68], [-13.98, -8.49, 11.68], [-4.0, 1.39, 11.64], [-3.99, -0.0, 13.66], [-13.98, -7.06, 13.66], [-13.98, -8.47, 15.66], [-3.99, 1.41, 15.66], [-3.99, -0.0, 17.65], [-13.98, -7.06, 17.65], [-13.98, -8.47, 19.65], [-3.99, 1.41, 19.65], [-3.99, -0.0, 21.65], [-13.98, -7.06, 21.65], [-13.98, -8.47, 23.65], [-3.99, 1.41, 23.65], [-3.95, 0.0, 25.66], [-14.0, -7.08, 25.67], [-13.99, -8.53, 27.64], [-3.97, 1.24, 27.83], [-4.0, -0.47, 29.94], [-13.95, -6.88, 29.51], [-9.99, -8.88, 8.09], [-11.99, -10.07, 7.43], [-11.99, -11.28, 9.58], [-9.99, -7.05, 9.68], [-9.99, -8.49, 11.68], [-11.99, -9.91, 11.64], [0.0, 0.0, 13.66], [-9.99, -7.06, 13.66], [-9.99, -8.47, 15.66], [-11.98, -9.89, 15.66], [0.0, 0.0, 17.65], [-9.99, -7.06, 17.65], [-9.99, -8.47, 19.65], [-11.98, -9.89, 19.65], [-0.0, -0.0, 21.65], [-9.99, -7.06, 21.65], [-9.99, -8.47, 23.65], [-11.98, -9.89, 23.65], [-19.94, -5.65, 25.67], [-10.04, -7.07, 25.64], [-9.99, -8.46, 27.64], [-11.99, -9.94, 27.78], [-8.13, 5.5, 29.84], [-9.95, -6.86, 29.54], [-13.3, -9.6, 40.57], [-11.36, -10.48, 37.8], [-7.64, 4.44, 35.12], [-18.03, -5.62, 32.31], [-5.0, 1.27, 40.57], [-3.06, 0.38, 37.8], [-3.31, -1.94, 34.7], [-1.98, -0.3, 32.37], [-7.15, 4.31, 40.57], [-5.21, 3.42, 37.8], [-5.11, 1.56, 34.64], [-3.87, 2.5, 30.81], [-6.54, -2.21, 40.57], [-4.6, -3.1, 37.8], [-12.49, 0.2, 34.98], [-10.18, 1.0, 31.9], [-8.69, 0.83, 40.57], [-6.75, -0.05, 37.8], [-6.62, -2.22, 35.18], [-5.95, -0.28, 32.36], [-2.85, -1.77, 40.57], [-8.9, 2.99, 37.8], [-8.8, 0.84, 34.83], [-7.58, 2.65, 31.58], [-10.23, -2.64, 40.57], [-8.28, -3.53, 37.8], [-8.28, -5.55, 34.85], [-5.87, -4.52, 31.86], [-12.38, 0.4, 40.57], [-10.44, -0.49, 37.8], [-10.55, -2.5, 34.77], [-8.39, -2.56, 31.84], [-11.76, -6.12, 40.57], [-9.82, -7.01, 37.8], [-10.2, -8.79, 34.56], [-15.99, -2.63, 31.45], [-13.92, -3.08, 40.57], [-11.97, -3.96, 37.8], [-12.16, -5.95, 34.92], [-10.01, -5.49, 32.33], [-8.08, -5.69, 40.57], [-14.12, -0.92, 37.8], [-14.4, -2.86, 34.76], [-12.13, -2.39, 31.71], [-15.45, -6.56, 40.57], [-13.51, -7.44, 37.8], [-13.71, -9.3, 34.45], [-11.93, -8.57, 30.92], [-17.6, -3.51, 40.57], [-15.66, -4.4, 37.8], [-15.96, -6.26, 34.62], [-13.97, -5.64, 32.31]], "relaxed_positions_A": [[-13.99, -3.23, 8.09], [-15.99, -4.42, 7.43], [-15.98, -5.63, 9.58], [-13.98, -1.4, 9.68], [-13.98, -2.84, 11.68], [-15.98, -4.26, 11.64], [-15.98, -5.65, 13.66], [-13.98, -1.41, 13.66], [-13.98, -2.82, 15.66], [-15.98, -4.24, 15.66], [-15.98, -5.65, 17.65], [-13.98, -1.41, 17.65], [-13.98, -2.82, 19.65], [-15.98, -4.24, 19.65], [-15.98, -5.65, 21.65], [-13.98, -1.41, 21.65], [-13.98, -2.82, 23.65], [-15.98, -4.24, 23.65], [-15.98, -5.64, 25.66], [-14.02, -1.39, 25.6], [-14.01, -2.74, 27.62], [-15.97, -4.2, 27.65], [-15.94, -5.29, 29.84], [-14.09, -1.31, 29.63], [-9.99, -3.23, 8.09], [-11.99, -4.42, 7.43], [-11.99, -5.63, 9.58], [-9.99, -1.4, 9.68], [-9.99, -2.84, 11.68], [-11.99, -4.26, 11.64], [-11.98, -5.65, 13.66], [-9.99, -1.41, 13.66], [-9.99, -2.82, 15.66], [-11.98, -4.24, 15.66], [-11.98, -5.65, 17.65], [-9.99, -1.41, 17.65], [-9.99, -2.82, 19.65], [-11.98, -4.24, 19.65], [-11.98, -5.65, 21.65], [-9.99, -1.41, 21.65], [-9.99, -2.82, 23.65], [-11.98, -4.24, 23.65], [-12.01, -5.63, 25.67], [-9.98, -1.39, 25.6], [-10.03, -2.77, 27.59], [-12.02, -4.17, 27.65], [-11.93, -5.26, 29.86], [-10.11, -1.32, 29.58], [-9.99, 2.42, 8.09], [-11.99, 1.23, 7.43], [-11.99, 0.01, 9.58], [-2.0, -1.4, 9.68], [-9.99, 2.81, 11.68], [-11.99, 1.39, 11.64], [-11.98, 0.0, 13.66], [-2.0, -1.41, 13.66], [-9.99, 2.82, 15.66], [-11.98, 1.41, 15.66], [-11.98, 0.0, 17.65], [-2.0, -1.41, 17.65], [-9.99, 2.82, 19.65], [-11.98, 1.41, 19.65], [-11.98, 0.0, 21.65], [-2.0, -1.41, 21.65], [-9.99, 2.82, 23.65], [-11.98, 1.41, 23.65], [-12.0, -0.04, 25.57], [-1.96, -1.41, 25.65], [-9.95, 2.71, 27.57], [-12.01, 1.41, 27.49], [-12.07, 0.22, 29.59], [-10.01, 3.71, 29.77], [-6.0, -3.23, 8.09], [-8.0, -4.42, 7.43], [-7.99, -5.63, 9.58], [-6.0, -1.4, 9.68], [-5.99, -2.84, 11.68], [-7.99, -4.26, 11.64], [-7.99, -5.65, 13.66], [-5.99, -1.41, 13.66], [-5.99, -2.82, 15.66], [-7.99, -4.24, 15.66], [-7.99, -5.65, 17.65], [-5.99, -1.41, 17.65], [-5.99, -2.82, 19.65], [-7.99, -4.24, 19.65], [-7.99, -5.65, 21.65], [-5.99, -1.41, 21.65], [-5.99, -2.82, 23.65], [-7.99, -4.24, 23.65], [-8.04, -5.66, 25.63], [-5.97, -1.39, 25.62], [-6.03, -2.87, 27.54], [-8.06, -4.22, 27.6], [-8.08, -5.35, 29.79], [-6.0, -1.86, 29.75], [-6.0, 2.42, 8.09], [-8.0, 1.23, 7.43], [-7.99, 0.01, 9.58], [-17.98, -7.05, 9.68], [-5.99, 2.81, 11.68], [-7.99, 1.39, 11.64], [-7.99, 0.0, 13.66], [-5.99, 4.24, 13.66], [-5.99, 2.82, 15.66], [-7.99, 1.41, 15.66], [-7.99, 0.0, 17.65], [-5.99, 4.24, 17.65], [-5.99, 2.82, 19.65], [-7.99, 1.41, 19.65], [-7.99, 0.0, 21.65], [-5.99, 4.24, 21.65], [-5.99, 2.82, 23.65], [-7.99, 1.41, 23.65], [-7.97, -0.0, 25.63], [-5.97, 4.22, 25.66], [-5.94, 2.76, 27.64], [-7.93, 1.32, 27.68], [-7.89, -0.01, 29.79], [-17.87, -6.97, 29.55], [-13.99, -8.88, 8.09], [-4.0, 1.23, 7.43], [-4.0, 0.01, 9.58], [-13.98, -7.05, 9.68], [-13.98, -8.49, 11.68], [-4.0, 1.39, 11.64], [-3.99, 0.0, 13.66], [-13.98, -7.06, 13.66], [-13.98, -8.47, 15.66], [-3.99, 1.41, 15.66], [-3.99, 0.0, 17.65], [-13.98, -7.06, 17.65], [-13.98, -8.47, 19.65], [-3.99, 1.41, 19.65], [-3.99, 0.0, 21.65], [-13.98, -7.06, 21.65], [-13.98, -8.47, 23.65], [-3.99, 1.41, 23.65], [-3.96, 0.0, 25.67], [-13.99, -7.08, 25.67], [-13.98, -8.5, 27.68], [-3.96, 1.29, 27.79], [-3.96, -0.29, 29.82], [-13.92, -6.92, 29.61], [-9.99, -8.88, 8.09], [-11.99, -10.07, 7.43], [-11.99, -11.28, 9.58], [-9.99, -7.05, 9.68], [-9.99, -8.49, 11.68], [-11.99, -9.91, 11.64], [0.0, 0.0, 13.66], [-9.99, -7.06, 13.66], [-9.99, -8.47, 15.66], [-11.98, -9.89, 15.66], [0.0, 0.0, 17.65], [-9.99, -7.06, 17.65], [-9.99, -8.47, 19.65], [-11.98, -9.89, 19.65], [0.0, 0.0, 21.65], [-9.99, -7.06, 21.65], [-9.99, -8.47, 23.65], [-11.98, -9.89, 23.65], [-19.95, -5.65, 25.67], [-10.03, -7.07, 25.65], [-10.0, -8.47, 27.67], [-11.99, -9.94, 27.75], [-8.17, 5.59, 29.83], [-9.99, -6.99, 29.65], [-11.63, -10.57, 40.73], [-9.68, -11.45, 37.96], [-7.46, 4.07, 34.9], [-17.97, -5.62, 32.31], [-3.33, 0.3, 40.73], [-1.39, -0.59, 37.96], [-3.2, -1.99, 34.95], [-1.98, -0.42, 32.35], [-5.48, 3.34, 40.73], [-3.54, 2.45, 37.96], [-5.2, 1.43, 34.9], [-3.86, 2.55, 31.05], [-4.86, -3.18, 40.73], [-2.92, -4.07, 37.96], [-12.39, 0.14, 34.87], [-10.19, 1.1, 31.87], [-7.02, -0.14, 40.73], [-5.07, -1.02, 37.96], [-6.78, -2.39, 35.05], [-5.85, -0.31, 32.29], [-1.18, -2.74, 40.73], [-7.22, 2.02, 37.96], [-8.7, 0.59, 35.05], [-7.56, 2.64, 31.35], [-8.55, -3.61, 40.73], [-6.61, -4.5, 37.96], [-8.1, -5.78, 34.96], [-5.83, -4.37, 31.87], [-10.7, -0.57, 40.73], [-8.76, -1.46, 37.96], [-10.47, -2.67, 34.94], [-8.43, -2.69, 31.57], [-10.09, -7.09, 40.73], [-8.15, -7.98, 37.96], [-9.86, -9.08, 34.89], [-15.94, -2.51, 31.73], [-12.24, -4.05, 40.73], [-10.3, -4.93, 37.96], [-11.93, -6.36, 35.03], [-10.06, -5.36, 32.41], [-6.4, -6.66, 40.73], [-12.45, -1.89, 37.96], [-14.07, -3.1, 34.95], [-12.14, -2.29, 31.74], [-13.78, -7.53, 40.73], [-11.83, -8.41, 37.96], [-13.54, -9.53, 34.86], [-11.94, -8.58, 31.27], [-15.93, -4.48, 40.73], [-13.98, -5.37, 37.96], [-15.65, -6.72, 34.93], [-13.96, -5.56, 32.34]], "largest_force_eV_per_A": 0.103}, "notes_on_the_results": {"warnings": ["The joined cell has rearranged, moving an atom of La in La by 1.3 Å, and another search could end elsewhere.", "Alone, the slab of La has rearranged, moving an atom of La by 1.9 Å. Its bare levels are that slab's, and the work is measured against it.", "Relaxation hadn't settled in the joined cell (0.10 eV/Å)."]}, "run_times": ["structure search with the learned potential PET-MAD and D3 (220 atoms): 673 s on 16 vCPUs (AMD EPYC).", "r²SCAN+rVV10 potentials and edges of a bulk crystal in our DFT code (2 atoms): 9 s on 16 vCPUs (Intel Xeon).", "HSE06 band edges of a bulk crystal in our DFT code (2 atoms): 11 s on 16 vCPUs (Intel Xeon).", "r²SCAN+rVV10 relaxation of a slab in our DFT code, 4 runs (168 to 220 atoms): 295 to 4,268 s each on 16 vCPUs (Intel Xeon).", "r²SCAN+rVV10 single point of a slab in our DFT code (220 atoms): 599 s on 60 vCPUs (Intel Xeon).", "r²SCAN+rVV10 single point of a slab in our DFT code (168 atoms): 417 s on 16 vCPUs (Intel Xeon).", "r²SCAN+rVV10 relaxation of a slab in our DFT code (52 atoms): 1,266 s on 16 vCPUs (Intel Xeon).", "r²SCAN+rVV10 single point of a slab in our DFT code (52 atoms): 263 s on 16 vCPUs (Intel Xeon)."]}